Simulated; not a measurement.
{"formula": "La3Ir2Si2", "space_group": "Cmcm", "property": "Bader charges", "method": {"name": "r²SCAN, with Bader's analysis of the density", "program": "our DFT code", "known_error": "In our tests on over 100 crystals, our DFT code's and VASP's mean charges of an element differed by 0.01 e in the median, and by about 0.3 e at most, in perchlorates, where our DFT code's match a calculation with all the electrons."}, "notes": ["Sites are numbered by element in the order of the structure's list, and are given only where an element's atoms differ by 0.05 e or more.", "A Bader charge is not an oxidation state: in a salt it's usually smaller, and in an alloy it also counts how the atoms share the space.", "Our own script averages the atoms' charges, and gives any maximum of the density on a bond between two like atoms of a non-metal or metalloid to those atoms.", "Electrons between the atoms, as in an electride, count as an atom's unless the density has a maximum there.", "The values leave out spin–orbit coupling."], "structure": {"cell": {"a": 4.192, "b": 11.025, "c": 13.549}, "sites": [["La", "4c", 0, 0.0247, 0.25], ["La", "8f", 0, 0.2656, 0.6046], ["Ir", "4a", 0, 0, 0], ["Ir", "4c", 0, 0.3258, 0.25], ["Si", "8f", 0, 0.4445, 0.0858]], "relaxed_in": "r²SCAN", "starting_structure": "a guess, made by putting other elements into another crystal's structure, and relaxing or resizing it with learned potentials"}, "values": {"mean_charges_e": {"La": 1.34, "Ir": -1.81, "Si": -0.2}, "charges_of_unlike_sites_e": {"La1": 1.38, "La2": 1.31, "Ir1": -1.77, "Ir2": -1.84}, "mean_basin_volumes_Å3": {"La": 22.4, "Ir": 27.3, "Si": 17.4}}, "ground_state": {"method": "r²SCAN", "program": "our DFT code", "energy_above_hull_meV_per_atom": 26, "magnetic_order": "none"}, "run_times": {"this_property": ["Our DFT code, r²SCAN single point with Bader charges (14 atoms, 324 k-points): 21 s on 16 vCPUs (AMD EPYC)."]}}